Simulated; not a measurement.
{"property": "structure and energy of a dislocation's core", "host": "InN", "host_structure": "wurtzite", "dislocation": "perfect basal screw dislocation", "burgers_vector": "1/3⟨11-20⟩, 3.55 Å long", "line": "⟨11-20⟩", "form": "glide set, reconstructed with a double period", "series": "The perfect basal screw dislocation by host and by form, and the dislocations of InN.", "cell": "A periodic cell of 288 atoms, 7.1 Å long along the line, has two straight dislocations of opposite sign. Each lies 17 Å from the nearest other, and the cell was strained to cancel its mean stress, except along the line. They were begun undissociated, and the cell is too small for widely split partials.", "method": "Plane-wave PAW DFT, at 0 K, with no vibrations or spin–orbit coupling. Every run has a cutoff of 330 eV (the middle of its fade, and below the program's default for many elements) and Gaussian smearing of 0.01 eV. r²SCAN relaxed the structures, at its own lattice. The values in HSE06 and LAK are single points on those, scaled for LAK to its own volume. Each supercell's energy follows the DFT code's search for lower electronic states, magnetic ones included. Forces are under 0.005 eV/Å on a 1×1×2 k-mesh that is shifted by a quarter step. The final energies and bands are on Γ-centred meshes, of 1×1×6 in r²SCAN and LAK, and 1×1×4 in HSE06.", "search": "Classical potentials, fitted to other crystals of this sort or to this one, relaxed 5730 starts from elasticity, some after heating. DFT relaxed 2 of their low or well-known forms. The learned potential PET-MAD then relaxed 320 random leaps from the lowest, and DFT relaxed 1 of its other forms. Only neutral, stoichiometric cells of this period were tried.", "definition": "Energies are for each Å of one dislocation, as the mean of the two. The excess is over the same atoms in the perfect crystal, and depends on this cell. The core's energy is that less the array's anisotropic elastic energy, such that a lone dipole of width d along x has 2 E_core + 2 K ln(d/b). So it depends on the choice of b as the core's radius. The excess volume is the cell's over the crystal's for the same atoms, at the crystal's length along the line. Forms are compared by the core's energy, with r²SCAN's elastic energies in every method.", "known_errors": "This kind of calculation missed its check against measurements. Only 4 of 11 HSE06 level depths were within a factor of 1.5 (median error 61%), and those of partials in CdTe, ZnSe and GaN, which charge each other in these cells, were 680–850% too deep. r²SCAN matched 9 of 11 imaged forms, no better than guessing, missing AlN's edge and GaN's mixed core. Two spacings in CdTe were 1% and 11% too wide. Energies and bond lengths are unchecked. For the lowest forms of 12 partials and Lomer dislocations, a cell with 1.8 times the atoms changed the core's energy by 0.005 eV/Å (2%) on average, and the array's HSE06 gap by 0.05 eV (5%). Split and metallic cores can change several times as much. In 19 random cases, twice as many leaps from another seed found a lower form twice, by up to 0.015 eV/Å (4%), and once missed the first search's, by 0.07 eV/Å (12%). In 58 tests of r²SCAN, PBEsol and RPBE on small cells, these settings gave forces within 0.5% of those at 600 eV with the default cores.", "doubts": ["Some of these results are doubtful; see the notes after them."], "excess_energy_eV_per_ang": {"r²SCAN": 1.028, "HSE06": 1.076, "LAK": 1.09}, "agreement": "They span 0.062 eV/Å, or 6% of their mean size.", "in_r²SCAN": {"core_energy_eV_per_ang": 0.685, "elastic_energy_eV_per_ang": 0.343, "prefactor_K_eV_per_ang": 0.335, "excess_volume_ang3_per_ang": 1.1, "crystal": {"lattice_ang": {"a": 3.548, "c": 5.722}, "stiffness_GPa": {"C11": 223, "C12": 110, "C13": 91, "C33": 228, "C44": 51}}}, "forms": {"energy_over_r²SCAN's_lowest_form_eV_per_ang": {"shuffle set, in the middle of a six-membered ring (rings as seen along the line)": {"r²SCAN": 0.0, "HSE06": 0.0, "LAK": 0.0}, "glide set, reconstructed with a double period": {"r²SCAN": 0.161, "HSE06": 0.13, "LAK": 0.154}}, "agreement": "No method puts another form more than 0.005 eV/Å below r²SCAN's lowest."}, "Kohn_Sham_levels": {"about": "In eV above the perfect crystal's valence edge, as the potential at the atoms farthest from the cores places it, and at the mesh's k-points. They include the shifts from the array's strain. Where has_gap is false, bands overlap or are partly filled. bands has up to four filled and four empty ones that reach into the gap (in a magnetic cell each is one spin's), each as its lowest and highest level, its filling, and at its end nearest mid-gap its shares within 2.3 bonds of each core (where an even spread gives 0.13).", "r²SCAN": {"crystal's_gap": 0.08, "highest_filled_level": 0.42, "lowest_empty_level": 0.6, "has_gap": true}, "HSE06": {"crystal's_gap": 0.68, "highest_filled_level": 0.62, "lowest_empty_level": 1.01, "has_gap": true, "bands": [[0.11, 0.14, 1.0, 0.32, 0.59], [0.12, 0.16, 1.0, 0.59, 0.32], [0.35, 0.55, 1.0, 0.4, 0.49], [0.48, 0.62, 1.0, 0.42, 0.42]]}, "LAK": {"crystal's_gap": 0.23, "highest_filled_level": 0.48, "lowest_empty_level": 0.68, "has_gap": true}}, "structure_in_r²SCAN": {"about": "z is along the line, and y normal to (0001). The atoms nearest to a core are given as element, x, y and z in Å from its middle, and Löwdin charge in e (less the cell's mean). Atoms count as bonded within 1.2 times the crystal's bond, and like ones that share no unlike neighbour within 1.22 times their covalent radii's sum and 1.4 bonds (1.5 if both lack a neighbour).", "cell_ang": [[18.55, -17.16, 1.77], [18.46, 17.16, -1.77], [0.0, 0.0, 7.1]], "one of the two cores": {"period_ang": 7.1, "in_7.10_ang_of_line": {"rings_of_3_4_5_or_7_atoms": {"5": 4, "7": 8}, "atoms_without_their_four_usual_neighbours": {"In bonded to 1 In and 3 N": 2, "N bonded to 3 In and 1 N": 2}}, "shortest_and_longest_bonds_ang": {"In–N": [2.11, 2.41], "N–N": [1.49, 1.49], "In–In": [2.99, 2.99]}, "least_and_greatest_bond_angle_deg": [84, 137], "least_and_greatest_Voronoi_volume_percent_over_the_crystal's": [-16.2, 21.1], "atoms": ["N 0.49 -0.37 2.11 -0.55", "N 0.56 -0.28 0.63 -0.56", "In -0.90 0.62 6.39 0.59", "In -0.94 0.63 3.40 0.62", "In 0.31 -2.30 6.44 0.83", "In 2.30 0.52 3.40 0.85", "In 0.29 -2.45 2.71 0.88", "In 2.45 0.56 0.03 0.87", "N -2.85 -0.16 6.99 -0.88", "N -0.87 2.72 2.77 -0.88", "N -0.85 2.80 6.30 -0.89", "N -2.93 -0.17 3.45 -0.88", "N -0.76 -2.93 4.55 -0.86", "N -0.85 -3.10 0.96 -0.89", "N 3.28 -0.17 5.23 -0.87", "In 0.24 3.35 0.97 0.89", "In 0.24 3.42 4.49 0.88", "N 2.24 2.67 3.96 -0.87", "N 3.52 -0.17 1.74 -0.90", "N 2.28 2.71 0.45 -0.88", "In -2.81 -2.30 3.99 0.90", "In -2.81 -2.31 0.43 0.91", "N 2.33 -3.04 6.70 -0.88", "N 2.34 -3.06 3.13 -0.89", "In -3.89 0.57 1.64 0.87", "In -3.95 0.56 5.22 0.88", "In 3.34 -2.34 4.93 0.89", "In 3.39 -2.32 1.40 0.90"]}}, "notes_on_the_results": {"doubts": ["In r²SCAN and LAK a filled level lies above the crystal's conduction edge. Only the small cell keeps those electrons there, and a lone core would probably give them up."]}, "run_times": ["r²SCAN relaxations of a clean dipole's atoms and cell, in the DFT code, 2 runs (288 atoms): 603 to 648 s each on 16 vCPUs (AMD EPYC).", "r²SCAN single point of a clean dipole, with a search for lower electronic states, in the DFT code (288 atoms): 22 s on one H200.", "HSE06 single point of a clean dipole, with a search for lower electronic states, in the DFT code (288 atoms): 42 s on one H100.", "LAK single point of a clean dipole, with a search for lower electronic states, in the DFT code (288 atoms): 29 s on one H100.", "a search for other forms of the cores, with the learned potential PET-MAD, 2 runs (288 atoms): 389 to 483 s each on 16 vCPUs (Intel Xeon).", "r²SCAN single point of the perfect supercell, with a search for lower electronic states, in the DFT code (288 atoms): 21 s on one H200.", "HSE06 single point of the perfect supercell, with a search for lower electronic states, in the DFT code (288 atoms): 36 s on one H200.", "LAK single point of the perfect supercell, with a search for lower electronic states, in the DFT code (288 atoms): 23 s on one H200."]}